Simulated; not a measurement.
{"property": "segregation of a dopant, solute or vacancy to a planar fault", "host": "InN", "host_structure": "wurtzite", "fault": "I2 stacking fault on (0 0 0 1)", "guest": "C on a site of In, at a charge of +1", "series": ["Guests on sites of In at the I2 stacking fault on (0 0 0 1) in wurtzite InN"], "definition": "A segregation energy is that of the cell with the guest at a site, less that with it at the reference, 11.1 Å from the fault's middle. A negative one means that the fault binds the guest. The cell has a uniform background of opposite charge, and no free carriers. The record is for this charge alone, which needn't be the stable one. The fault is polar: in r²SCAN an electron's potential energy steps by −0.19 eV across it, as the height rises towards the cation face. So a positive guest lies 0.190 eV higher anywhere above the fault, until free carriers screen the step. Its energies are shifted to count from the crystal on the other side, with the repeated cell's own field taken out. Every method takes r²SCAN's step, so they agree more than they otherwise would.", "method": "r²SCAN, with plane waves and PAW, in a fixed periodic cell of 192 sites, in which the faults lie 23 Å apart and the guest 12.3 Å from its images. The learned potential PET-MAD, which knows no charge, relaxed 24 starts, with the guest or its neighbours pushed off each site. r²SCAN relaxed every atom, from each ideal site and from a form off it, and from six pushes of the guest or a neighbour, shaken and without symmetry. The plane waves faded out smoothly about a cutoff of 510 eV, with Gaussian smearing of 0.01 eV, and energies are taken to zero width. The k-mesh was 2×2×1, shifted off Γ. The DFT code's search for lower electronic states ran on each final structure, and included magnetic ones. HSE06 and PBEsol repeated the main sites as single points on r²SCAN's structures, at 480 and 480 eV. The structures were scaled by 0.998 for PBEsol, which brings the pure host to that functional's own volume. There is no spin–orbit coupling, and no vibration or temperature. Neighbours are listed out to 2.64 Å, or to 1.22 times the nearest one's distance if that is more.", "known_errors": "No segregation energy has been checked against a measurement. Wider or longer cells moved ten guests' energies by 0.003 eV (3%) on average, and at most by 0.019. A search with about three times the starts, and harder shakes, changed one of 32 cases drawn at random by over 0.01 eV: an interstitial H, by 0.08. None of those guests had a lone pair.", "segregation_energy_on_the_site_nearest_the_fault's_middle_eV": {"r2SCAN": 0.292, "HSE06": 0.344, "PBEsol": 0.275}, "agreement": "The methods agree on the sign. They span 0.069, or 23% of their mean size.", "lowest_site_near_the_fault": {"height_ang": -5.39, "segregation_energy_eV": {"r2SCAN": -0.006, "HSE06": -0.01, "PBEsol": -0.002}}, "sites": [{"height_ang": 0.35, "segregation_energy_eV": {"r2SCAN": 0.292, "HSE06": 0.344, "PBEsol": 0.275}, "r2SCAN": {"without_the_guest": {"stacking": "cubic", "neighbours_ang": "3 N at 2.166, 1 N at 2.174", "bader_charge_e": 1.54}, "neighbours_ang": "2 N at 1.415, 1 N at 1.430", "move_off_the_site_ang": 0.63, "bader_charge_e": 1.19, "gap_on_a_mesh_that_misses_the_band_edges_eV": 0.76}}, {"height_ang": -2.53, "segregation_energy_eV": {"r2SCAN": 0.186, "HSE06": 0.227, "PBEsol": 0.172}, "r2SCAN": {"without_the_guest": {"stacking": "cubic", "neighbours_ang": "3 N at 2.164, 1 N at 2.174", "bader_charge_e": 1.55}, "neighbours_ang": "2 N at 1.414, 1 N at 1.428", "move_off_the_site_ang": 0.63, "bader_charge_e": 1.19, "gap_on_a_mesh_that_misses_the_band_edges_eV": 0.73}}, {"height_ang": 3.22, "segregation_energy_eV": {"r2SCAN": 0.192}, "r2SCAN": {"without_the_guest": {"stacking": "hexagonal", "neighbours_ang": "4 N at 2.165", "bader_charge_e": 1.54}, "neighbours_ang": "1 N at 1.402, 2 N at 1.421", "move_off_the_site_ang": 0.7, "bader_charge_e": 1.21, "gap_on_a_mesh_that_misses_the_band_edges_eV": 0.84}}, {"height_ang": -5.39, "segregation_energy_eV": {"r2SCAN": -0.006, "HSE06": -0.01, "PBEsol": -0.002}, "r2SCAN": {"without_the_guest": {"stacking": "hexagonal", "neighbours_ang": "3 N at 2.163, 1 N at 2.168", "bader_charge_e": 1.55}, "neighbours_ang": "1 N at 1.398, 2 N at 1.421", "move_off_the_site_ang": 0.7, "bader_charge_e": 1.21, "gap_on_a_mesh_that_misses_the_band_edges_eV": 0.78}}, {"height_ang": 8.95, "segregation_energy_eV": {"r2SCAN": 0.19}, "r2SCAN": {"without_the_guest": {"stacking": "hexagonal", "neighbours_ang": "3 N at 2.163, 1 N at 2.168", "bader_charge_e": 1.55}, "neighbours_ang": "1 N at 1.397, 2 N at 1.422", "move_off_the_site_ang": 0.7, "bader_charge_e": 1.22, "gap_on_a_mesh_that_misses_the_band_edges_eV": 0.85}}, {"height_ang": -11.12, "role": "the reference", "stands_at_eV": 0.0, "r2SCAN": {"without_the_guest": {"stacking": "hexagonal", "neighbours_ang": "3 N at 2.163, 1 N at 2.168", "bader_charge_e": 1.55}, "neighbours_ang": "1 N at 1.397, 2 N at 1.422", "move_off_the_site_ang": 0.7, "bader_charge_e": 1.22, "gap_on_a_mesh_that_misses_the_band_edges_eV": 0.86}}], "clean_fault_r2SCAN": {"energy_mJ_per_m2": 83.4, "expansion_along_the_normal_ang": 0.038, "volume_for_each_site_ang3": 15.62}, "perfect_crystal_r2SCAN": {"space_group": "P6_3mc (186)", "unstrained_cell_to_which_the_indices_refer": {"a_ang": 3.548, "b_ang": 3.548, "c_ang": 5.722, "alpha": 90.0, "beta": 90.0, "gamma": 120.0}, "bulk_modulus_at_fixed_shape_and_sites_GPa": 140, "unstrained_gap_eV": 0.08}, "structures_r2SCAN": {"about": "The atoms are those nearest the guest, in Å from it, with z along the fault's normal.", "cell_ang": [[10.643, -6.145, 0.0], [0.0, 12.289, 0.0], [-1.774, -1.024, 22.926]], "at_a_height_of_0.35_ang": ["C 0.000 0.000 0.000", "N -1.228 -0.297 -0.637", "N 1.228 -0.298 -0.637", "N 0.000 0.395 1.375", "N 0.000 2.777 -0.951", "In 0.000 -1.544 2.615", "In -1.726 -2.513 -0.184", "In 1.726 -2.514 -0.184", "In 1.729 1.553 2.499", "In -1.730 1.553 2.500", "In -1.658 -0.354 -3.000", "In 1.658 -0.354 -3.000", "In 3.410 0.635 -0.183", "In -3.410 0.635 -0.183", "N 0.000 -3.524 -0.935", "N -1.784 -2.533 1.962", "N 1.784 -2.534 1.961"], "at_the_reference": ["C 0.000 0.000 0.000", "N -0.293 0.169 1.355", "N 0.848 0.933 -0.657", "N -0.384 -1.201 -0.656", "In 2.999 0.262 -0.180", "In 1.272 -2.729 -0.180", "N -2.494 1.440 -0.935", "In 1.237 1.321 2.556", "In -0.525 -1.731 2.556", "In 1.076 1.282 -2.975", "In -0.572 -1.573 -2.975", "In -2.327 -2.580 -0.178", "In 1.071 3.306 -0.178", "N 3.009 -1.737 -0.909", "N 3.029 0.302 1.962", "N 1.254 -2.774 1.962", "In -2.354 1.359 2.479", "N -0.663 0.383 -3.789"]}, "run_times": ["r²SCAN relaxation of the perfect crystal, in the DFT code (4 atoms): 14 s on 8 vCPUs (AMD EPYC).", "r²SCAN relaxation of a fault, with single points of it and of the perfect crystal, in the DFT code, 2 runs (16 to 36 atoms): 78 to 188 s each on 16 vCPUs (AMD EPYC).", "a search of a guest's sites and forms on the learned potential PET-MAD (192 atoms): 105 s on 16 vCPUs (Intel Xeon).", "r²SCAN runs of the wide cell without a guest, in the DFT code, 2 runs (192 atoms): 37 to 160 s each on 16 vCPUs (AMD EPYC, Intel Xeon).", "r²SCAN relaxation and single point of a guest at one site, in the DFT code, 48 runs (192 atoms): 375 to 2,227 s each on 16 vCPUs (AMD EPYC, Intel Xeon).", "HSE06 single points on r²SCAN's structures, in the DFT code (192 atoms): 105 s on one H100.", "PBEsol search for the perfect crystal's volume, in the DFT code (4 atoms): 5 s on 8 vCPUs (AMD EPYC).", "PBEsol single points on r²SCAN's structures, in the DFT code, 4 runs (192 atoms): 166 to 382 s each on 16 vCPUs (AMD EPYC, AMD EPYC 9755, Intel Xeon)."]}